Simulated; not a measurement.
{"formula": "Ba(OH)Cl·4H2O", "space_group": "P-1", "property": "orbital make-up of the electronic states", "method": {"name": "r²SCAN+rVV10, with Löwdin's projections of the states", "program": "our DFT code", "known_error": "In our tests on 61 crystals, our DFT code and VASP agreed within 0.05 eV on a centre and 1 point on a share nine times in ten, but another choice of orbitals often changes a share by 10 to 60% of itself, and typically moves a centre by 0.1 eV, or by 0.3 for an early metal's d and 0.7 for a metal's p."}, "notes": ["Our DFT code projects the states on free atoms' orbitals, made orthogonal by Löwdin's method, and our own script averages over energy, so counts and shares are approximate.", "A shell's centre is the mean energy of the middle 80% of its filled states, over all its element's atoms, and its marks are the means around their 10% and 90% points. Its count includes its share of the bonds, so a formally empty shell has one too.", "What a shell has below the lowest energy that is counted, as in the 2s bands of N, O and F, is left out, so its count can be short.", "Energies are from the valence-band top, and states are counted down to −12 eV, or −17 for Ba 5p. A shell may have gaps between its marks, so its centre is a mean and needn't be a level. Weight in a distant band can pull a mark far out, and the centre too.", "The shares of the highest filled and the lowest empty state are means over any states that are degenerate with them. Those within 0.3 eV can differ, since a flatter band nearby can outweigh that state.", "The empty d shell of Ba is projected on for the shares, and not for the counts.", "The d shell of Ba is wide enough to take in part of the neighbours' states, so its weight in the filled states can be too high.", "These states are calculated without spin–orbit coupling, which would split Ba 5p.", "The remaining notes are on the crystal's structure and ground state.", "The gap in r²SCAN+rVV10 is typically 20 to 30% too narrow, by our tests."], "caution": "Some of these results are doubtful; see the notes after them.", "structure": {"cell": {"a": 6.22, "b": 7.213, "c": 7.913, "alpha": 90.55, "beta": 72.41, "gamma": 89.85}, "sites": [["Ba", "2i", 0.1736, 0.4401, 0.2194], ["O", "2i", 0.162, 0.6729, 0.9322], ["O", "2i", 0.1909, 0.6826, 0.4989], ["O", "2i", 0.2047, 0.3095, 0.6695], ["O", "2i", 0.4504, 0.3186, 0.8925], ["O", "2i", 0.4898, 0.284, 0.3528], ["H", "2i", 0.1413, 0.7953, 0.9874], ["H", "2i", 0.1239, 0.192, 0.6881], ["H", "2i", 0.1736, 0.8022, 0.4489], ["H", "2i", 0.2991, 0.6851, 0.8252], ["H", "2i", 0.3163, 0.3027, 0.5457], ["H", "2i", 0.3188, 0.6991, 0.5524], ["H", "2i", 0.3623, 0.313, 0.8068], ["H", "2i", 0.47, 0.7996, 0.12], ["H", "2i", 0.4629, 0.1553, 0.3306], ["Cl", "2i", 0.1685, -0.006, 0.2149]], "relaxed_in": "r²SCAN+rVV10", "starting_structure": "a guess, made by putting other elements into a known structure and scaling its cell"}, "values": {"filled_shells": {"Ba 5p": {"electrons_per_atom": 6.0, "centre_eV": -9.64, "lower_mark_eV": -9.7, "upper_mark_eV": -8.5}, "O 2p": {"electrons_per_atom": 5.1, "centre_eV": -2.97, "lower_mark_eV": -6.9, "upper_mark_eV": -0.3}, "H 1s": {"electrons_per_atom": 0.4, "centre_eV": -6.02, "lower_mark_eV": -7.1, "upper_mark_eV": -3.3}, "Cl 3p": {"electrons_per_atom": 5.7, "centre_eV": -0.6, "lower_mark_eV": -1.5, "upper_mark_eV": -0.3}}, "shares_within_0.3_eV_of_the_valence_band_top_percent": {"O 2p": 80, "Cl 3p": 17, "Ba 5d": 1, "H 1s": 1, "the rest": 2}, "shares_within_0.3_eV_of_the_conduction_band_bottom_percent": {"H 1s": 36, "O 2p": 5, "Cl 3p": 1, "the rest": 59}, "shares_of_the_highest_filled_state_percent": {"O 2p": 81, "Cl 3p": 15, "Ba 5d": 1, "H 1s": 1, "the rest": 3}, "shares_of_the_lowest_empty_state_percent": {"H 1s": 34, "O 2p": 3, "the rest": 62}}, "ground_state": {"method": "r²SCAN+rVV10", "program": "our DFT code", "energy_above_hull_meV_per_atom": 7, "magnetic_order": "none"}, "notes_on_the_results": {"notes": ["The highest energy at which Ba 5p holds most of the states is −9.52 eV, and the next band begins 2.25 eV above that.", "The rest of the states lies in shells that aren't named, such as most elements' outer s, or in no orbital, as between the atoms. At the conduction-band bottom it is so large that the named shells are a poor description. Most metals' empty p shells aren't projected on, so their neighbours' counts and shares take in part of that weight."]}, "run_times": {"this_property": ["Our DFT code, r²SCAN+rVV10 single point with density of states, 2 runs (32 atoms, 80 k-points, 640-point k-mesh for the density of states): 34 to 52 s each on 16 vCPUs (AMD EPYC).", "Of these, the runs added for the analysis of the shells (methods run: r²SCAN+rVV10) used 9.1 vCPU-minutes.", "Of these, the runs added for the analysis of the band edges (methods run: r²SCAN+rVV10) used 14 vCPU-minutes.", "A calculation may also rest on runs that weren't added for it."]}}